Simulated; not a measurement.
{"formula": "Na4PbGe2Se6", "space_group": "C2", "property": "effective masses", "method": {"name": "r²SCAN+rVV10 without spin–orbit coupling or phonons, as the bare bands' conductivity masses, averaged over each edge's carriers at 300 K", "program": "The DFT code and BoltzTraP2 26.3.1", "known_error": "In our tests against HSE06 with spin–orbit coupling, r²SCAN's mean masses were 8% off for the electrons of 12 semiconductors and 13% off for the holes of nine, which were mostly too light."}, "notes": ["A carrier's mass is the harmonic mean over directions.", "The distance to the next band is the least at one k-point, among the states within 0.1 eV of the edge.", "Spin–orbit coupling on its heavy atoms can change the masses markedly.", "Coordinates of k are in the reciprocal axes of the conventional cell.", "The remaining notes are on the crystal's structure and ground state.", "With spin–orbit coupling a gap in r²SCAN+rVV10 is usually too narrow, so it needn't be nearer the real one than the gap without."], "caution": "The crystal's structure or ground state is in some doubt; see the notes after the results.", "structure": {"cell": {"a": 7.087, "b": 12.241, "c": 7.946, "beta": 107.24}, "sites": [["Na", "2a", 0, 0, 0], ["Na", "2a", 0, 0.3218, 0], ["Na", "2a", 0, 0.6523, 0], ["Na", "2b", 0, 0.4906, 0.5], ["Pb", "2b", 0, 0.1593, 0.5], ["Ge", "4c", 0.0517, 0.8251, 0.6593], ["Se", "4c", 0.234, 0.8268, 0.2469], ["Se", "4c", 0.2386, 0.6642, 0.7503], ["Se", "4c", 0.2457, 0.983, 0.7525]], "relaxed_in": "r²SCAN+rVV10", "starting_structure": "a guess, made by putting other elements into another crystal's structure, and relaxing or resizing it with learned potentials"}, "values": {"electron_mass_mₑ": 0.42, "electron_masses_by_direction_mₑ": {"along b": 0.31, "at 5° from a": 0.33, "at 5° from the normal to the ab plane": 1.0}, "electron_density_of_states_mass_mₑ": 0.49, "effective_density_of_conduction_states_at_300_K_per_cm3": 8.7e+18, "conduction_bottom_at": "zone-boundary point k = (0, 0, 0.5)", "distance_to_the_next_conduction_band_eV": 0.91, "hole_mass_mₑ": 1.2, "hole_masses_by_direction_mₑ": {"at 9° from [101]": 0.61, "along b": 1.9, "at 16° from [10−1]": 2.5}, "hole_density_of_states_mass_mₑ": 2.9, "effective_density_of_valence_states_at_300_K_per_cm3": 1.2e+20, "valence_top_at": "near k = (0.11, 0.2, 0.44)", "distance_to_the_next_valence_band_eV": 0.6}, "ground_state": {"method": "r²SCAN+rVV10", "program": "dft", "energy_above_hull_meV_per_atom": 0, "magnetic_order": "none"}, "notes_on_the_results": {"notes": ["The remaining notes are on the crystal's structure and ground state.", "Spin–orbit coupling narrows the gap in r²SCAN+rVV10 little, if at all. In our tests on such compounds of Pb, Bi or Po, that gap was typically 20 to 30% narrower than HSE06's, which may itself be too wide."]}, "run_times": {"this_property": ["r²SCAN+rVV10 single point with band energies, 6 runs (13 atoms, 30 k-points): from 9 s (bands at 55 k-points) to 47 s (bands at 320 k-points) on 16 vCPUs (AMD EPYC), summing to 2.5 min.", "r²SCAN+rVV10 single point with band energies (13 atoms, 30 k-points, bands at 1 k-point): 16 s on 4 vCPUs (Intel Xeon).", "BoltzTraP2, band interpolation and Boltzmann transport (13 atoms, 2 bands, 661 irreducible k-points): 28 s on 4 vCPUs (AMD EPYC).", "Together these used 44 vCPU-minutes."]}}